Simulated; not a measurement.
{"property": "nucleation of a metal on a surface: a small cluster, flat against heaped", "metal": "Pd", "atoms": 5, "substrate": "Ru(0001), with a quarter layer of O in hcp hollows (2×2)", "series": ["Pd clusters on Ru(0001), with a quarter layer of O in hcp hollows (2×2), by the number of atoms", "Clusters of 5 atoms on Ru(0001), with a quarter layer of O in hcp hollows (2×2), by the metal", "Clusters of 5 Pd atoms, by the substrate"], "slab": "The slab was cut from the bulk crystal, with 4 atomic layers. The lowest 2 are held at the bulk's places. Its cell has 68 atoms.", "method": "Plane-wave PAW DFT, with a dipole correction, a 3×3 k-mesh and 0.15 eV of Gaussian smearing, from which the energies are extrapolated to none. r²SCAN+rVV10 (cutoff 570 eV) chose the structures. RPBE (510 eV) and PBEsol (510 eV) relaxed those again wherever they give a value, with no wider search. All are on r²SCAN+rVV10's lattice. In the DFT code each final energy had a search for lower electronic states with collinear spins, which doesn't try every magnetic order. There is no spin–orbit, zero-point or thermal term, and no vibrations were calculated. The free atom is in each method's lowest state, which needn't be the real atom's.", "search": "The learned potentials PET-MAD-S v1.6.0 and PET-OMat-S v1.0.0 (with D3) and a third one relaxed 470 random, grown and altered starts, and any that split or came within 4.3 Å of its periodic image was dropped. r²SCAN+rVV10 at 450 eV on a 2×2 k-mesh shifted off Γ began to relax 25 of their low structures, and went on with 5, of which 3 had the full settings. A potential also chose some of the relaxations' steps, but every structure here ends on DFT's own forces (at most 0.06 eV/Å, or 0.08 in the other relaxed methods).", "definitions": "A cluster is heaped if an atom sits on top of others, or stands over 1.2 Å above one and clearly further from the slab, so an upright one counts. Any other is called flat, and can be tilted, puckered or even three-dimensional. Either may be a saddle. One under which a bond of the slab has parted counts apart, as reacted. Reactions, alloying and defects weren't searched for. But for their difference, the energies are of the lower of flat and heaped, and a positive binding is a gain.", "known_errors": "This method missed our own marks against measurements. In r²SCAN+rVV10, dimers' binding on metals had a median error of 47% (0.09 eV; always guessing the measured median gives 34%), too strong in 6 of 14, with the right sign in 10 of 11 changes over 0.1 eV. Lone atoms' binding, nearly all on metals, had a median error of 26% (0.53 eV; always guessing the measured median gives 15%), too strong in 21 of 26, with the right sign in 48 of 62 changes over 0.1 eV. Whether the flat cluster of six is the lower gave the observed wetting in 50 of 59 pairs, and wrongly said 'wets' in 9 and 'does not wet' in 0, while guessing that metals alone are wetted gets 50. No nitride, silica or passivated face was among these. A search of twice the effort from another seed, on 25 random pairs of this sort, ended over 0.1 eV lower for 8 of 129 structures and as much higher for 1 (by at most 1.2 eV, or 11% of that one's binding against free atoms). It found 6 forms that the first hadn't, and missed 3. With a denser mesh (and a metal one layer thicker) or a wider sheet, the binding per atom of 12 clusters of four against free atoms moved by at most 0.09 eV (2%). Heaped less flat moved by at most 0.11 eV (10% of its mean size), but for one case whose new search missed the lowest heap, by 2.0 eV.", "doubts": ["Bulk Pd is magnetic in r²SCAN+rVV10 and RPBE, which the real metal isn't.", "Some of these results are doubtful; see the notes after them."], "energies_eV": {"heaped less flat, for the whole cluster (positive if flat is lower)": {"r²SCAN+rVV10": 1.14, "RPBE": 0.72, "PBEsol": 1.04}, "binding per atom, against lone adatoms": {"r²SCAN+rVV10": 0.23, "RPBE": 0.08, "PBEsol": 0.26}, "binding of the last atom, against a lone adatom": {"r²SCAN+rVV10": 0.41, "RPBE": 0.19, "PBEsol": 0.45}, "energy per atom over the bulk metal": {"r²SCAN+rVV10": 0.52, "RPBE": 0.39, "PBEsol": 0.52}, "binding per atom, against free atoms": {"r²SCAN+rVV10": 3.92, "RPBE": 2.71, "PBEsol": 3.93}, "binding against two clusters, of 3 and 2 atoms": {"r²SCAN+rVV10": 0.58, "RPBE": 0.35, "PBEsol": 0.59}}, "agreement_on_the_sign": {"heaped less flat, for the whole cluster (positive if flat is lower)": "all 3 methods agree", "binding per atom, against lone adatoms": "all 3 methods agree"}, "reacted_over_the_lowest_intact_in_r²SCAN+rVV10_eV": -0.57, "structures_in_r²SCAN+rVV10": {"surface_cell_ang": [[10.79, 0.0], [-5.39, 9.34]], "flat": {"shape": "planar", "raised_atoms": 0, "distances_between_neighbours_ang": [2.72, 2.72, 2.73, 2.73, 2.75, 2.77], "each_atom's_nearest_in_the_slab_ang": ["Ru 2.61, Ru 2.62, Ru 2.68, O 2.96, O 2.97", "Ru 2.65, Ru 2.66, Ru 2.74, O 3.02, O 3.02", "Ru 2.61, Ru 2.62, Ru 2.70, O 2.93, O 2.96", "Ru 2.61, Ru 2.62, Ru 2.68, O 2.95, O 2.97", "Ru 2.61, Ru 2.62, Ru 2.70, O 2.92, O 2.97"], "heights_over_the_clean_slab's_highest_atom_but_H_ang": [1.0, 1.06, 1.0, 1.0, 1.0], "largest_move_of_a_slab_atom_but_H_ang": 0.14, "bader_charge_e": -0.3, "atoms'_Hirshfeld_moments_muB": [0.0, 0.0, 0.0, 0.0, 0.0], "moment_of_the_cell_muB": 0.0, "work_function_eV": 4.33, "binding_within_the_cluster_lifted_off_and_frozen_eV": 7.07, "binding_of_that_frozen_cluster_to_the_slab_eV": 12.55, "distance_to_its_periodic_image_ang": 5.3, "atoms_from_its_middle_ang": ["Pd -1.39 -2.35 -0.01", "Pd 0.00 0.00 0.05", "Pd -1.37 2.35 -0.01", "Pd 1.39 -2.35 -0.01", "Pd 1.37 2.35 -0.01"], "nearest_slab_atoms_ang": ["Ru 0.00 -3.08 -2.10", "Ru 2.70 1.66 -2.15", "Ru -2.70 1.66 -2.15", "Ru 1.32 -0.80 -2.12", "Ru -1.32 -0.80 -2.12", "Ru -1.41 3.89 -2.14", "Ru 1.41 3.89 -2.14", "Ru -2.69 -3.10 -2.23", "Ru 2.70 -3.10 -2.22", "Ru 0.00 1.57 -2.20", "O 2.82 0.02 -1.01", "O -2.83 0.02 -1.02", "O 0.00 4.78 -1.01", "O 0.00 -4.79 -1.00"]}, "heaped": {"shape": "three-dimensional", "raised_atoms": 1, "distances_between_neighbours_ang": [2.58, 2.59, 2.61, 2.66, 2.71, 2.73, 2.76], "each_atom's_nearest_in_the_slab_ang": ["Ru 2.62, Ru 2.63, Ru 2.72, O 2.94", "Ru 2.61, Ru 2.62, Ru 2.70, O 2.91, O 2.96", "Ru 2.57, Ru 2.60, Ru 2.72, O 2.89", "Ru 2.62, Ru 2.63, Ru 2.69, O 2.94, O 2.96", "Ru 4.26"], "heights_over_the_clean_slab's_highest_atom_but_H_ang": [1.02, 1.0, 1.0, 1.01, 3.07], "largest_move_of_a_slab_atom_but_H_ang": 0.12, "bader_charge_e": -0.22, "atoms'_Hirshfeld_moments_muB": [0.0, 0.0, 0.0, 0.0, 0.0], "moment_of_the_cell_muB": 0.0, "work_function_eV": 4.55, "binding_within_the_cluster_lifted_off_and_frozen_eV": 8.53, "binding_of_that_frozen_cluster_to_the_slab_eV": 9.94, "distance_to_its_periodic_image_ang": 5.4, "atoms_from_its_middle_ang": ["Pd -0.28 -0.80 -0.40", "Pd 1.12 1.58 -0.42", "Pd 1.03 -3.12 -0.42", "Pd -1.61 1.56 -0.41", "Pd -0.25 0.77 1.65"], "nearest_slab_atoms_ang": ["Ru -0.28 -3.82 -2.53", "Ru 1.06 -1.58 -2.52", "Ru 2.45 0.89 -2.56", "Ru -1.56 -1.59 -2.54", "Ru 1.15 3.11 -2.54", "Ru -2.97 0.87 -2.54", "Ru -1.69 3.11 -2.54", "Ru -0.26 0.80 -2.61", "Ru 2.43 -3.87 -2.63", "O -0.29 -5.49 -1.40", "O 2.56 -0.74 -1.42", "O -3.04 -0.80 -1.42", "O -0.26 4.01 -1.41"]}, "reacted": {"shape": "planar", "distances_between_neighbours_ang": [2.68, 2.69, 2.7, 2.7, 2.73, 2.78, 2.81], "each_atom's_nearest_in_the_slab_ang": ["Ru 2.67, Ru 2.68, Ru 2.69, O 2.91", "Ru 2.61, Ru 2.66, Ru 2.70", "Ru 2.61, Ru 2.69, Ru 2.69, O 2.71", "Ru 2.59, Ru 2.62, Ru 2.72, O 2.94, O 2.96", "Ru 2.61, Ru 2.62, Ru 2.72, O 2.90"], "heights_over_the_clean_slab's_highest_atom_but_H_ang": [1.02, 1.0, 0.97, 1.0, 0.99], "slab_bonds_parted": {"O–Ru": 2}, "largest_move_of_a_slab_atom_but_H_ang": 2.63, "bader_charge_e": -0.33, "atoms'_Hirshfeld_moments_muB": [0.0, 0.0, 0.0, 0.0, 0.0], "moment_of_the_cell_muB": 0.0, "work_function_eV": 4.48, "distance_to_its_periodic_image_ang": 5.4, "atoms_from_its_middle_ang": ["Pd -0.84 0.48 0.03", "Pd 1.95 0.41 0.00", "Pd 0.52 -1.85 -0.03", "Pd 0.53 2.84 0.01", "Pd -2.17 -1.87 -0.01"], "nearest_slab_atoms_ang": ["Ru 1.83 2.09 -2.11", "Ru 1.90 -2.52 -2.14", "Ru 3.17 -0.26 -2.21", "Ru -0.91 -2.57 -2.19", "Ru -0.81 2.09 -2.12", "Ru -3.50 -2.61 -2.14", "Ru 0.52 -0.21 -2.16", "Ru -2.17 -0.25 -2.19", "O 1.80 -4.08 -0.90", "Ru 0.49 4.43 -2.19", "O -4.90 -1.78 -0.97", "O -2.27 2.81 -0.95", "O 3.30 2.93 -0.98"]}}, "lone_adatom": {"binding_against_the_free_atom_eV": {"r²SCAN+rVV10": 3.69, "RPBE": 2.63, "PBEsol": 3.67}, "in_r²SCAN+rVV10": {"each_atom's_nearest_in_the_slab_ang": ["Ru 2.59, Ru 2.59, Ru 2.59"], "heights_over_the_clean_slab's_highest_atom_but_H_ang": [1.0], "largest_move_of_a_slab_atom_but_H_ang": 0.04, "bader_charge_e": -0.03, "atoms'_Hirshfeld_moments_muB": [0.0], "moment_of_the_cell_muB": 0.0, "work_function_eV": 4.79}}, "free_atom's_unpaired_electrons": {"r²SCAN+rVV10": 0.0, "RPBE": 0.0, "PBEsol": 0.0}, "bulk_metal_cohesive_energy_eV": {"r²SCAN+rVV10": 4.44, "RPBE": 3.09, "PBEsol": 4.44}, "clean_slab_in_r²SCAN+rVV10": {"work_function_eV": 5.3}, "other_runs": "Those of the lone adatom, the clean slab and the other references are in this pair's record of two atoms, and each smaller cluster's in its own.", "notes_on_the_results": {"doubts": ["With 4 and 5 Pd a learned potential gave a lower structure that came too near its periodic image, such as an endless chain, so a larger cell may hold a lower and longer shape.", "With 3, 4 and 5 Pd a reacted structure lies lower in r²SCAN+rVV10, so the intact ones that the energies use are only metastable.", "The clean slab is magnetic in r²SCAN+rVV10, which may be an artefact, and the energies there include whatever of that magnetism the metal quenches."]}, "run_times": ["relaxations with a learned potential, and not DFT, 5 runs (73 atoms): 1 to 14 s each on one shared H100.", "search for a cluster's structures on the learned potential PET-MAD-S v1.6.0 (73 atoms): 397 s on 8 vCPUs (Intel Xeon).", "search for a cluster's structures on the learned potential PET-OMat-S v1.0.0 (73 atoms): 321 s on 8 vCPUs (AMD EPYC).", "r²SCAN+rVV10 points of a first look at a cluster, in the DFT code, 13 runs (73 atoms): 111 to 301 s each on 8 vCPUs (AMD EPYC 9755, Intel Xeon).", "r²SCAN+rVV10 points of a first look at a cluster (first steps chosen on PET-OMat-S v1.0.0, corrected to them), in the DFT code, 6 runs (73 atoms): 162 to 303 s each on 8 vCPUs (AMD EPYC 9755, Intel Xeon).", "r²SCAN+rVV10 points of a first look at a cluster (first steps chosen on PET-MAD-S v1.6.0, corrected to them), in the DFT code, 6 runs (73 atoms): 119 to 260 s each on 8 vCPUs (AMD EPYC, AMD EPYC 9755, Intel Xeon).", "r²SCAN+rVV10 points that relax a cluster, with the search for lower states (first steps chosen on PET-MAD-S v1.6.0, corrected to them), in the DFT code, 2 runs (73 atoms): 2,544 to 4,532 s each on 16 vCPUs (AMD EPYC, Intel Xeon).", "r²SCAN+rVV10 points that relax a cluster, with the search for lower states (first steps chosen on PET-OMat-S v1.0.0, corrected to them), in the DFT code (73 atoms): 4,262 s on 16 vCPUs (Intel Xeon).", "RPBE points that relax a cluster, with the search for lower states (first steps chosen on PET-MAD-S v1.6.0, corrected to them), in the DFT code, 2 runs (73 atoms): 730 to 887 s each on 16 vCPUs (AMD EPYC, Intel Xeon).", "PBEsol points that relax a cluster, with the search for lower states (first steps chosen on PET-MAD-S v1.6.0, corrected to them), in the DFT code, 2 runs (73 atoms): 1,243 to 2,287 s each on 16 vCPUs (Intel Xeon).", "r²SCAN+rVV10 single points of a cluster lifted off its slab, with the search for lower states, in the DFT code, 2 runs (5 atoms): 189 to 217 s each on 8 vCPUs (AMD EPYC)."]}